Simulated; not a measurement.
{"property": "nucleation of a metal on a surface: a small cluster, flat against heaped", "metal": "Mg", "atoms": 4, "substrate": "monolayer MoSe₂", "series": ["Mg clusters on monolayer MoSe₂, by the number of atoms", "Clusters of 4 atoms on monolayer MoSe₂, by the metal", "Clusters of 4 Mg atoms, by the substrate"], "slab": "It's one free-standing layer. Its cell has 48 atoms.", "method": "Plane-wave PAW DFT, with a dipole correction, a 2×2 k-mesh and 0.03 eV of Gaussian smearing, from which the energies are extrapolated to none. r²SCAN+rVV10 (cutoff 450 eV) chose the structures. PBEsol (420 eV) and rev-vdW-DF2 (420 eV) relaxed those again wherever they give a value, with no wider search. Each of these has its own lattice constant. HSE06+D3(BJ) (420 eV) gives single points on r²SCAN+rVV10's structures. In the DFT code each final energy had a search for lower electronic states with collinear spins, which doesn't try every magnetic order. There is no spin–orbit, zero-point or thermal term, and no vibrations were calculated. The free atom is in each method's lowest state, which needn't be the real atom's.", "search": "The learned potentials PET-MAD-S v1.6.0 and PET-OMat-S v1.0.0 (with D3) and a third one relaxed 450 random, grown and altered starts, and any that split or came within 4.3 Å of its periodic image was dropped. r²SCAN+rVV10 at 450 eV on a 1×1 k-mesh shifted off Γ began to relax 22 of their low structures, and went on with 6, of which 2 had the full settings. A potential also chose some of the relaxations' steps, but every structure here ends on DFT's own forces (at most 0.06 eV/Å, or 0.08 in the other relaxed methods).", "definitions": "A cluster is heaped if an atom sits on top of others, or stands over 1.2 Å above one and clearly further from the slab, so an upright one counts. Any other is called flat, and can be tilted, puckered or even three-dimensional. Either may be a saddle. One under which a bond of the slab has parted counts apart, as reacted. Reactions, alloying and defects weren't searched for. But for their difference, the energies are of the lower of flat and heaped, and a positive binding is a gain.", "known_errors": "This method missed our own marks against measurements. In r²SCAN+rVV10, dimers' binding on metals had a median error of 47% (0.09 eV; always guessing the measured median gives 34%), too strong in 6 of 14, with the right sign in 10 of 11 changes over 0.1 eV. Lone atoms' binding, nearly all on metals, had a median error of 26% (0.53 eV; always guessing the measured median gives 15%), too strong in 21 of 26, with the right sign in 48 of 62 changes over 0.1 eV. Whether the flat cluster of six is the lower gave the observed wetting in 50 of 59 pairs, and wrongly said 'wets' in 9 and 'does not wet' in 0, while guessing that metals alone are wetted gets 50. No nitride, silica or passivated face was among these. A search of twice the effort from another seed, on 25 random pairs of this sort, ended over 0.1 eV lower for 8 of 129 structures and as much higher for 1 (by at most 1.2 eV, or 11% of that one's binding against free atoms). It found 6 forms that the first hadn't, and missed 3. With a denser mesh (and a metal one layer thicker) or a wider sheet, the binding per atom of 12 clusters of four against free atoms moved by at most 0.09 eV (2%). Heaped less flat moved by at most 0.11 eV (10% of its mean size), but for one case whose new search missed the lowest heap, by 2.0 eV.", "doubts": ["Some of these results are doubtful; see the notes after them."], "energies_eV": {"heaped less flat, for the whole cluster (positive if flat is lower)": {"r²SCAN+rVV10": 0.03, "PBEsol": 0.14, "rev-vdW-DF2": 0.18, "HSE06+D3(BJ)": 0.24}, "binding per atom, against lone adatoms": {"r²SCAN+rVV10": 0.39, "PBEsol": 0.38, "rev-vdW-DF2": 0.26, "HSE06+D3(BJ)": 0.4}, "binding of the last atom, against a lone adatom": {"r²SCAN+rVV10": 0.48, "PBEsol": 0.47, "rev-vdW-DF2": 0.32}, "energy per atom over the bulk metal": {"r²SCAN+rVV10": 1.0, "PBEsol": 0.9, "rev-vdW-DF2": 0.75}, "binding per atom, against free atoms": {"r²SCAN+rVV10": 0.81, "PBEsol": 0.81, "rev-vdW-DF2": 0.62, "HSE06+D3(BJ)": 0.9}, "binding against two clusters, of 2 and 2 atoms": {"r²SCAN+rVV10": 0.77, "PBEsol": 0.78, "rev-vdW-DF2": 0.53, "HSE06+D3(BJ)": 0.81}}, "agreement_on_the_sign": {"heaped less flat, for the whole cluster (positive if flat is lower)": "too close to tell, as a value is within 0.05 eV of zero", "binding per atom, against lone adatoms": "all 4 methods agree"}, "structures_in_r²SCAN+rVV10": {"surface_cell_ang": [[13.22, 0.0], [6.61, 11.44]], "flat": {"shape": "planar", "raised_atoms": 0, "distances_between_neighbours_ang": [3.11, 3.11, 3.12, 3.21, 3.22], "each_atom's_nearest_in_the_slab_ang": ["Se 2.85, Se 2.97, Se 3.08", "Se 2.82, Se 2.82, Se 2.98", "Se 2.86, Se 2.98, Se 3.09", "Se 2.85, Se 2.86, Se 2.86"], "heights_over_the_clean_slab's_highest_atom_but_H_ang": [2.29, 2.15, 2.31, 2.15], "largest_move_of_a_slab_atom_but_H_ang": 0.05, "bader_charge_e": 2.57, "atoms'_Hirshfeld_moments_muB": [0.0, 0.0, 0.0, 0.0], "moment_of_the_cell_muB": 0.0, "highest_filled_and_lowest_empty_level_on_the_mesh_from_the_vacuum_eV": [-3.76, -3.42], "binding_within_the_cluster_lifted_off_and_frozen_eV": 0.89, "binding_of_that_frozen_cluster_to_the_slab_eV": 2.37, "distance_to_its_periodic_image_ang": 8.9, "atoms_from_its_middle_ang": ["Mg 1.56 0.03 0.07", "Mg 0.00 -2.78 -0.08", "Mg -1.56 0.03 0.08", "Mg 0.00 2.72 -0.07"], "nearest_slab_atoms_ang": ["Se -1.69 -2.04 -2.22", "Se 1.69 -2.04 -2.21", "Se 0.00 0.79 -2.19", "Se 1.65 3.69 -2.19", "Se -1.65 3.69 -2.19", "Se 3.31 0.79 -2.21", "Se 0.00 -4.89 -2.17", "Se -3.31 0.79 -2.21"]}, "heaped": {"shape": "three-dimensional", "raised_atoms": 1, "distances_between_neighbours_ang": [2.89, 2.89, 2.89, 3.64, 3.64, 3.65], "each_atom's_nearest_in_the_slab_ang": ["Se 2.74, Se 2.75, Se 2.77", "Se 2.74, Se 2.75, Se 2.77", "Se 3.79", "Se 2.75, Se 2.75, Se 2.77"], "heights_over_the_clean_slab's_highest_atom_but_H_ang": [2.05, 2.05, 4.04, 2.06], "largest_move_of_a_slab_atom_but_H_ang": 0.25, "bader_charge_e": 2.5, "atoms'_Hirshfeld_moments_muB": [0.0, 0.0, 0.0, 0.0], "moment_of_the_cell_muB": 0.0, "highest_filled_and_lowest_empty_level_on_the_mesh_from_the_vacuum_eV": [-3.64, -3.35], "binding_within_the_cluster_lifted_off_and_frozen_eV": 1.25, "binding_of_that_frozen_cluster_to_the_slab_eV": 1.97, "distance_to_its_periodic_image_ang": 9.6, "atoms_from_its_middle_ang": ["Mg 1.82 -1.06 -0.50", "Mg -0.01 2.10 -0.50", "Mg 0.01 0.00 1.49", "Mg -1.82 -1.05 -0.49"], "nearest_slab_atoms_ang": ["Se 1.67 -2.87 -2.55", "Se -1.65 2.88 -2.55", "Se 3.32 -0.01 -2.55", "Se 1.65 2.88 -2.55", "Se -3.32 -0.01 -2.55", "Se -1.67 -2.87 -2.55", "Se 0.00 0.00 -2.30"]}}, "states_in_HSE06+D3(BJ)": {"flat": {"moment_of_the_cell_muB": 0.0, "highest_filled_and_lowest_empty_level_on_the_mesh_from_the_vacuum_eV": [-3.79, -3.21]}, "heaped": {"moment_of_the_cell_muB": 0.0, "highest_filled_and_lowest_empty_level_on_the_mesh_from_the_vacuum_eV": [-3.65, -3.16]}, "clean slab": {"band_edges_from_the_vacuum_on_a_3x3_mesh_through_Gamma_eV": [-5.72, -3.81]}, "D3's_part_of_heaped_less_flat_which_can_jump_with_coordination_eV": 0.14}, "lone_adatom": {"binding_against_the_free_atom_eV": {"r²SCAN+rVV10": 0.42, "PBEsol": 0.43, "rev-vdW-DF2": 0.36, "HSE06+D3(BJ)": 0.5}, "in_r²SCAN+rVV10": {"each_atom's_nearest_in_the_slab_ang": ["Se 2.87, Se 2.87, Se 2.87"], "heights_over_the_clean_slab's_highest_atom_but_H_ang": [2.15], "largest_move_of_a_slab_atom_but_H_ang": 0.04, "bader_charge_e": 0.73, "atoms'_Hirshfeld_moments_muB": [0.0], "moment_of_the_cell_muB": 0.0, "highest_filled_and_lowest_empty_level_on_the_mesh_from_the_vacuum_eV": [-4.38, -3.7]}}, "free_atom's_unpaired_electrons": {"r²SCAN+rVV10": 0.0, "PBEsol": 0.0, "rev-vdW-DF2": 0.0, "HSE06+D3(BJ)": 0.0}, "bulk_metal_cohesive_energy_eV": {"r²SCAN+rVV10": 1.82, "PBEsol": 1.72, "rev-vdW-DF2": 1.37}, "clean_slab_in_r²SCAN+rVV10": {"band_edges_from_the_vacuum_on_a_3x3_mesh_through_Gamma_eV": [-5.58, -4.01]}, "other_runs": "Those of the lone adatom, the clean slab and the other references are in this pair's record of two atoms, and each smaller cluster's in its own.", "notes_on_the_results": {"doubts": ["With 4 Mg a learned potential gave a lower structure that came too near its periodic image, such as an endless chain, so a larger cell may hold a lower and longer shape."]}, "run_times": ["relaxations with a learned potential, and not DFT, 5 runs (52 atoms): 1 to 10 s each on one shared H100.", "search for a cluster's structures on the learned potential PET-MAD-S v1.6.0 (52 atoms): 142 s on 8 vCPUs (Intel Xeon).", "search for a cluster's structures on the learned potential PET-OMat-S v1.0.0 (52 atoms): 135 s on 8 vCPUs (AMD EPYC).", "r²SCAN+rVV10 points of a first look at a cluster, in the DFT code, 10 runs (52 atoms): 11 to 15 s each on one H100.", "r²SCAN+rVV10 points of a first look at a cluster (first steps chosen on PET-MAD-S v1.6.0, corrected to them), in the DFT code, 4 runs (52 atoms): 19 to 29 s each on one H100.", "r²SCAN+rVV10 points of a first look at a cluster (first steps chosen on PET-OMat-S v1.0.0, corrected to them), in the DFT code, 8 runs (52 atoms): 18 to 27 s each on one H100.", "r²SCAN+rVV10 points that relax a cluster (first steps chosen on PET-MAD-S v1.6.0, corrected to them), in the DFT code, 2 runs (52 atoms): 18 s each on one H100.", "r²SCAN+rVV10 points that relax a cluster (first steps chosen on PET-OMat-S v1.0.0, corrected to them), in the DFT code, 2 runs (52 atoms): 17 s each on one H100.", "r²SCAN+rVV10 points that relax a cluster, in the DFT code, 2 runs (52 atoms): 23 to 27 s each on one H100.", "r²SCAN+rVV10 points that relax a cluster, with the search for lower states (first steps chosen on PET-MAD-S v1.6.0, corrected to them), in the DFT code (52 atoms): 41 s on one H100.", "r²SCAN+rVV10 points that relax a cluster, with the search for lower states, in the DFT code (52 atoms): 26 s on one H100.", "PBEsol points that relax a cluster, with the search for lower states (first steps chosen on PET-MAD-S v1.6.0, corrected to them), in the DFT code (52 atoms): 22 s on one H100.", "rev-vdW-DF2 points that relax a cluster, with the search for lower states (first steps chosen on PET-MAD-S v1.6.0, corrected to them), in the DFT code (52 atoms): 31 s on one H100.", "HSE06+D3(BJ) single point of a cluster on its slab, with the search for lower states, in the DFT code, 2 runs (52 atoms): 63 to 115 s each on one H100.", "r²SCAN+rVV10 single points of a cluster lifted off its slab, with the search for lower states, in the DFT code, 2 runs (4 atoms): 13 s each on one H100.", "PBEsol points that relax a cluster, with the search for lower states, in the DFT code (52 atoms): 27 s on one H100.", "rev-vdW-DF2 points that relax a cluster, with the search for lower states, in the DFT code (52 atoms): 27 s on one H100."]}